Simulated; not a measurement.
{"series": "Adsorption of O3 on NHx-ended silicon nitride", "what_changes": "its form and face", "about": "These values are gathered from the members' own records, and the series may have further members that aren't given here. A pair of members is compared in the methods that have both. The methods disagree on it if two put it in opposite orders, each by more than any stated margin, and it's otherwise too close to tell if one is within that margin. Signs are counted likewise. A percentage is null where the mean size is within the margin. Agreement between methods doesn't show that they're right.", "quantities": [{"quantity": "adsorption energy, in eV", "methods_and_checks": ["Plane-wave PAW DFT, with one adsorbate in a periodic slab's cell. A learned potential proposed the poses, r²SCAN+rVV10 relaxed the best, and the other functionals took its lowest structure, which they relaxed again on metals and left as it was elsewhere, so another form may be lower in them. Each value is for the lowest structure found in which the adsorbate stays whole, counted from the clean slab and the free adsorbate, and is negative for binding. A member that reacted in every start, or in effect in its lowest structure, is missing. Reactions weren't searched for and no barrier was calculated, so a member with no remark on a lower product may be only metastable too. Members can also differ in their cell, as each one's coverage shows, and unlike surfaces in their slab's thickness and in how fully they're ended."], "members": [{"member": "β-Si₃N₄(0001) with 6.0 NH₂ and 6.0 NH per nm²", "note": "0.7 per nm²; hydrogen-bonded; the search also met a lower product of a reaction, at -1.61 eV in r²SCAN+rVV10; its class is unchecked against measurements; its own record has a doubt", "r²SCAN+rVV10": -0.62, "rev-vdW-DF2": -0.63, "RPBE-D3": -0.62, "HSE06-D3": -0.18}, {"member": "β-Si₃N₄(10-10) with 4.5 NH₂ and 4.5 NH per nm²", "note": "0.8 per nm²; hydrogen-bonded; the search also met a lower product of a reaction, at -1.53 eV in r²SCAN+rVV10; its class is unchecked against measurements; its own record has a doubt", "r²SCAN+rVV10": -0.75, "rev-vdW-DF2": -0.79, "RPBE-D3": -0.67, "HSE06-D3": -0.23}, {"member": "amorphous Si₃N₄ with 4.3 NH₂ and 4.3 NH per nm²", "note": "0.9 per nm²; O bonded to the surface's Si at 1.79 Å; counted from a metastable form of the clean slab; the search also met a lower product of a reaction, at -2.12 eV in r²SCAN+rVV10; its class is unchecked against measurements", "r²SCAN+rVV10": -1.44, "rev-vdW-DF2": -1.25, "RPBE-D3": -0.85, "HSE06-D3": -1.35, "ωB97M-V": -1.58}], "agreement": {"margin": 0.05, "all methods": {"on_each_member's_sign": {"agree": 3, "disagree": 0}, "on_each_pair's_order": {"agree": 2, "disagree": 0, "too_close_to_tell": 1}}, "rev-vdW-DF2 against r²SCAN+rVV10": {"on_each_member's_sign": {"agree": 3, "disagree": 0}, "on_each_pair's_order": {"agree": 3, "disagree": 0}, "mean_difference": 0.0467, "mean_absolute_difference_as_percent_of_the_mean_size": 8.5, "mean_absolute_difference_in_changes_between_members_as_percent_of_their_mean_size": 28.0}, "RPBE-D3 against r²SCAN+rVV10": {"on_each_member's_sign": {"agree": 3, "disagree": 0}, "on_each_pair's_order": {"agree": 2, "disagree": 0, "too_close_to_tell": 1}, "mean_difference": 0.223, "mean_absolute_difference_as_percent_of_the_mean_size": 23.8, "mean_absolute_difference_in_changes_between_members_as_percent_of_their_mean_size": 72.0}, "HSE06-D3 against r²SCAN+rVV10": {"on_each_member's_sign": {"agree": 3, "disagree": 0}, "on_each_pair's_order": {"agree": 2, "disagree": 0, "too_close_to_tell": 1}, "mean_difference": 0.35, "mean_absolute_difference_as_percent_of_the_mean_size": 37.4, "mean_absolute_difference_in_changes_between_members_as_percent_of_their_mean_size": 52.4}}}]}